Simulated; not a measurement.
{"subject": "a clean grain boundary", "material": "Al3Sc (L12)", "boundary": "Σ7 (321)[-111] symmetric tilt boundary", "method": "Plane-wave PAW DFT in our DFT code, at 0 K, without vibrations or spin–orbit coupling. The cell is a periodic bicrystal of 184 atoms, with two equivalent boundaries about 13 Å apart. r²SCAN relaxed its atoms (to 0.01 eV/Å, from a shaken start in place of the program's test for saddles) and its third vector, with the other two held at r²SCAN's bulk lattice. The boundary's energy is the bicrystal's excess over the perfect crystal, on the same k-points in the plane. The work of separation is the energy to part one boundary into two faces in the same repeat, so it has no plastic work and no larger reconstruction. The faces are as the cut leaves them, and may keep part of the boundary. r²SCAN relaxed the faces on a coarser mesh, and their energy is on the bicrystal's. The values in PBEsol and RPBE are single points on r²SCAN's structures, scaled evenly to each method's own bulk volume. The bicrystal's mesh has 30 k-points, a Gaussian smearing of 0.15 eV is extrapolated to none, and the smooth cutoff's middle is 450 eV in r²SCAN, 450 eV in PBEsol and 450 eV in RPBE. The search for lower electronic states was on for these energies.", "search": "Potentials only proposed the structures. 4,486 trials, many with annealing, varied the grains' slide and the boundary's number of atoms, in repeats of up to 2 coincidence cells, at the crystal's own composition. Most ran on the learned potential NEP89, and the learned potential PET-MAD ranked the best. The first two searches, which were independent, ended on the same energy. r²SCAN relaxed 7 candidates, and this is the lowest that ended soundly, or the simplest within 0.003 J/m² plus 0.7% of it. The cut is the weakest that the potential found among 136 flat and wavy ones, with the two weakest compared in r²SCAN.", "lab_check": "Our energies of conducting compounds' boundaries have no lab check, as we found no usable measurement.", "our_tests": "These are of samples from all our crystals. Of 62 boundaries searched again, about three times as long and from other seeds, 4 fell by 3 to 5% in energy and no other by over 1%. In 30, grains 1.7 times as thick changed the energy by 1.3% on average (at most 6.5%), and the excess volume by 0.03 Å (10% of its mean). Relaxing 13 again, with no symmetry and the program's own tolerances and test for saddles, left 12 within 0.5%, while one grain of the other transformed. On six, VASP's r²SCAN was within 3% of our DFT code's in the work of separation, and in the energy within 4%, or 0.003 J/m² for a twin of 0.02.", "doubts": ["Its work of separation is an upper bound, as a larger repeat or a further search may find a weaker cut."], "geometry": {"relation": "The upper grain is the lower one turned by 180° about the boundary's normal.", "disorientation_deg": 38.2, "lower_grain's_directions": {"x": "[-111]", "y": "[1-45]"}, "r²SCAN_lattice_constants_A": [4.087, 4.087, 4.087], "in_series": ["symmetric tilt about [-111], at 38.2° (the tilt angle, which is 0° on (110))", "symmetric tilt about [11-2], at 135.6° (the tilt angle, which is 0° on (1-10))"]}, "boundary_energy_J_m2": {"r²SCAN": 1.118, "PBEsol": 1.104, "RPBE": 0.938}, "work_of_separation_J_m2": {"r²SCAN": 2.06, "PBEsol": 2.24, "RPBE": 1.74}, "agreement": "The methods agree on the sign of the boundary's energy, and span 16% of r²SCAN's value. The methods agree on the sign of the work of separation, and span 24% of r²SCAN's value.", "r²SCAN_form": {"about": "A bond joins unlike atoms within 3.61 Å, so any between like atoms go uncounted. An atom is disturbed if its nearest shells, of twelve or more atoms, lie, as a root mean square, over a tenth of the shortest bond from their places in either grain. A hole's radius is the distance from its middle to the nearest nucleus. Counts are for one boundary.", "excess_volume_A3_per_A2": 0.48, "repeat_in_coincidence_cells": 2, "repeat's_area_A2": 125.0, "the_boundary's_plane_is": "no mirror or glide plane", "disturbed_atoms_per_nm2": 32.0, "net_bonds_missing_per_nm2": 9.6, "bonds_cut_in_separation_per_nm2": 16.8, "shortest_distances_A": {"bicrystal": {"Al–Al": 2.51, "Al–Sc": 2.75, "Sc–Sc": 3.16}, "bulk": {"Al–Al": 2.89, "Al–Sc": 2.89, "Sc–Sc": 4.09}}, "roomiest_hole's_radius_A": {"bicrystal": 2.3, "bulk": 2.04}}, "r²SCAN_sites": {"about": "The 12 most disturbed of the boundary's unlike sites, and then the bulk's.", "columns": ["element", "height_over_the_boundary_A", "in_each_repeat", "bonds", "shortest_bond_A", "mean_bond_A", "voronoi_volume_A3"], "rows": [["Al", 0.25, 1, 4, 2.8, 2.91, 19.1], ["Al", -0.79, 1, 3, 2.78, 3.0, 18.5], ["Al", 0.27, 1, 4, 2.82, 2.9, 17.8], ["Al", 0.33, 1, 3, 2.8, 2.86, 18.2], ["Al", 0.27, 1, 3, 2.84, 2.98, 18.1], ["Al", -0.91, 1, 4, 2.75, 2.97, 18.2], ["Al", 1.53, 1, 4, 2.75, 2.88, 17.0], ["Al", 1.46, 1, 4, 2.89, 3.07, 17.6], ["Al", -1.15, 1, 3, 2.93, 3.09, 18.9], ["Sc", 0.59, 1, 10, 2.84, 3.01, 20.7], ["Al", -0.94, 1, 3, 2.84, 2.92, 18.4], ["Sc", 0.64, 1, 10, 2.84, 2.98, 20.5], ["Sc", "bulk", null, 12, 2.89, 2.89, 17.1], ["Al", "bulk", null, 4, 2.89, 2.89, 17.1]]}, "r²SCAN_other_forms": [{"repeat_in_coincidence_cells": 2, "boundary_energy_J_m2": 1.129, "excess_volume_A3_per_A2": 0.37}, {"repeat_in_coincidence_cells": 2, "boundary_energy_J_m2": 1.138, "excess_volume_A3_per_A2": 0.36}], "r²SCAN_structure": {"about": "The relaxed bicrystal, in Cartesian Å. One boundary lies at z = 13.04, and the other at about 0.", "cell": [[9.438, 8.828, 0.0], [-4.719, 8.828, 0.0], [0.0, 0.0, 26.079]], "atoms": ["Al 1.14 5.36 0.25", "Al -1.04 10.02 0.27", "Al 5.80 10.07 0.27", "Al 3.52 14.38 0.33", "Sc -1.11 7.20 0.59", "Sc 5.94 7.25 0.64", "Al 3.69 11.71 0.70", "Al 1.10 13.33 1.43", "Al -1.25 4.44 1.46", "Al 3.63 8.93 1.47", "Al -3.41 8.86 1.53", "Al 3.52 6.02 1.74", "Al 5.90 14.85 1.76", "Sc 8.31 10.37 1.84", "Sc 1.29 10.43 1.84", "Al -1.20 11.94 2.24", "Al 5.93 11.96 2.36", "Al 1.23 7.55 2.37", "Al 3.58 16.38 2.41", "Al -1.07 9.10 2.93", "Al 5.97 9.12 2.94", "Sc 1.22 4.72 2.97", "Sc 3.59 13.56 3.01", "Al 1.25 1.90 3.45", "Al -1.11 6.32 3.49", "Al 5.94 6.33 3.50", "Al 3.59 10.74 3.53", "Al 1.21 12.28 4.04", "Al -1.12 3.43 4.05", "Sc 3.59 7.87 4.07", "Sc -3.47 7.86 4.09", "Al 3.59 5.02 4.55", "Al 5.97 13.85 4.57", "Al 1.24 9.45 4.60", "Al 8.32 9.44 4.60", "Sc -1.13 11.01 5.12", "Al 1.23 6.61 5.14", "Sc 5.96 11.01 5.15", "Al 3.59 15.44 5.15", "Al 1.24 3.77 5.69", "Al -1.11 8.18 5.69", "Al 5.95 8.18 5.70", "Al 3.59 12.60 5.71", "Sc 1.21 14.17 6.23", "Sc -1.12 5.33 6.24", "Al -3.47 9.76 6.24", "Al 3.59 9.76 6.25", "Al 3.58 6.92 6.79", "Al -3.48 6.91 6.79", "Al -1.12 2.50 6.79", "Al 1.22 11.33 6.79", "Al 3.58 4.08 7.33", "Al 5.96 12.90 7.34", "Sc 1.24 8.50 7.35", "Sc 8.33 8.49 7.35", "Al 3.57 14.48 7.89", "Al -1.12 10.08 7.89", "Al 5.95 10.08 7.89", "Al 1.23 5.66 7.91", "Al 5.95 7.24 8.43", "Al -1.11 7.24 8.43", "Sc 3.59 11.65 8.43", "Sc 1.24 2.82 8.44", "Al 1.20 13.21 8.99", "Al -3.48 8.81 9.00", "Al -1.13 4.37 9.00", "Al 3.58 8.82 9.01", "Sc 5.95 14.80 9.48", "Sc 3.59 5.98 9.51", "Al 8.32 10.41 9.53", "Al 1.21 10.44 9.54", "Al 3.61 16.35 10.09", "Al 5.91 11.95 10.13", "Al -1.19 11.96 10.14", "Al 1.26 7.54 10.17", "Sc -1.12 9.11 10.58", "Sc 5.97 9.13 10.59", "Al 3.55 13.51 10.65", "Al 1.22 4.73 10.77", "Al 5.99 6.28 11.04", "Al -1.04 6.24 11.06", "Al 3.59 10.73 11.21", "Al 1.25 1.83 11.22", "Sc -1.23 3.43 11.79", "Sc 1.04 12.41 11.85", "Al -3.44 7.94 11.86", "Al 3.54 8.13 11.89", "Al 1.24 9.55 12.10", "Al 8.38 9.42 12.10", "Al 5.99 14.04 12.13", "Al 3.43 5.53 12.25", "Sc 3.56 15.27 12.87", "Al 3.57 12.30 13.29", "Al 5.76 7.63 13.31", "Al -1.08 7.59 13.31", "Al 1.19 3.28 13.37", "Sc 5.83 10.46 13.63", "Sc -1.22 10.40 13.68", "Al 1.03 5.95 13.74", "Al 3.62 4.32 14.47", "Al 5.97 13.22 14.50", "Al 1.09 8.73 14.51", "Al 8.13 8.80 14.57", "Al 1.20 11.64 14.78", "Al -1.18 2.81 14.80", "Sc -3.59 7.29 14.88", "Sc 3.43 7.23 14.88", "Al 5.92 5.72 15.28", "Al -1.21 5.70 15.40", "Al 3.48 10.10 15.41", "Al 1.14 1.28 15.45", "Al 5.78 8.56 15.97", "Al -1.25 8.54 15.98", "Sc 3.50 12.94 16.01", "Sc 1.13 4.10 16.05", "Al 3.47 15.76 16.48", "Al 5.83 11.34 16.53", "Al -1.22 11.32 16.54", "Al 1.13 6.92 16.57", "Al 3.51 5.37 17.08", "Al 5.83 14.23 17.09", "Sc 1.13 9.79 17.11", "Sc 8.19 9.80 17.13", "Al 1.13 12.63 17.59", "Al -1.25 3.81 17.61", "Al 3.48 8.21 17.63", "Al -3.60 8.22 17.64", "Sc 5.85 6.64 18.16", "Al 3.49 11.05 18.18", "Sc -1.24 6.64 18.19", "Al 1.13 2.22 18.19", "Al 3.47 13.88 18.73", "Al 5.83 9.47 18.73", "Al -1.23 9.47 18.74", "Al 1.13 5.05 18.75", "Sc 3.50 3.49 19.27", "Sc 5.84 12.32 19.28", "Al 8.19 7.89 19.28", "Al 1.12 7.90 19.29", "Al 1.14 10.74 19.83", "Al 3.49 6.32 19.83", "Al 8.20 10.75 19.83", "Al 5.84 15.16 19.83", "Al 1.14 13.58 20.37", "Al -1.24 4.76 20.38", "Sc -3.61 9.16 20.39", "Sc 3.48 9.15 20.39", "Al 1.15 3.18 20.93", "Al 5.84 7.57 20.93", "Al -1.24 7.57 20.93", "Al 3.49 12.00 20.95", "Al -1.24 10.41 21.47", "Al 5.83 10.42 21.47", "Sc 1.13 6.00 21.47", "Sc 3.48 14.84 21.48", "Al 3.52 4.45 22.03", "Al 8.20 8.85 22.03", "Al 5.85 13.29 22.04", "Al 1.14 8.83 22.05", "Sc -1.23 2.86 22.52", "Sc 1.13 11.67 22.55", "Al -3.60 7.25 22.57", "Al 3.50 7.22 22.57", "Al 1.11 1.30 23.13", "Al -1.19 5.70 23.17", "Al 5.91 5.69 23.18", "Al 3.46 10.12 23.21", "Sc 5.84 8.55 23.62", "Sc -1.25 8.53 23.63", "Al 1.16 4.15 23.69", "Al 3.50 12.92 23.81", "Al -1.27 11.37 24.08", "Al 5.76 11.42 24.10", "Al 1.13 6.93 24.25", "Al 3.47 15.83 24.26", "Sc 5.95 14.22 24.83", "Sc 3.68 5.25 24.89", "Al 8.16 9.72 24.90", "Al 1.18 9.53 24.93", "Al 3.48 8.11 25.14", "Al -3.66 8.23 25.14", "Al -1.27 3.61 25.17", "Al 1.29 12.13 25.29", "Sc 1.16 2.38 25.91"]}, "run_times": ["search for the boundary's low forms, on the learned potential NEP89 (in LAMMPS) and the learned potential PET-MAD, 4 runs: 961 to 1,334 s each on 16 vCPUs (AMD EPYC).", "r²SCAN relaxation of the bulk, in our DFT code (4 atoms): 14 s on 16 vCPUs (AMD EPYC).", "r²SCAN relaxation of one form of the boundary, with single points of it and of the perfect crystal, in our DFT code, 4 runs (168 to 184 atoms): 183 to 250 s each on 32 vCPUs (AMD EPYC).", "r²SCAN relaxation of one form of the boundary, with single points of it and of the perfect crystal, in our DFT code, 3 runs (88 atoms): 117 to 180 s each on 16 vCPUs (AMD EPYC).", "r²SCAN single points of the bicrystal and the perfect crystal, in our DFT code, 3 runs (184 atoms): 617 to 730 s each on 32 vCPUs (AMD EPYC, Intel Xeon).", "search for the weakest cut, on the learned potential PET-MAD (184 atoms): 293 s on 16 vCPUs (AMD EPYC).", "r²SCAN relaxation and single point of the cleaved cell, in our DFT code, 2 runs (184 atoms): 833 to 1,036 s each on 32 vCPUs (AMD EPYC).", "PBEsol relaxation of the bulk, in our DFT code (4 atoms): 10 s on 16 vCPUs (AMD EPYC).", "PBEsol single points of the bicrystal and the perfect crystal, in our DFT code (184 atoms): 316 s on 32 vCPUs (AMD EPYC).", "PBEsol single point of the cleaved cell, in our DFT code (184 atoms): 803 s on 32 vCPUs (Intel Xeon).", "RPBE relaxation of the bulk, in our DFT code (4 atoms): 14 s on 16 vCPUs (AMD EPYC).", "RPBE single points of the bicrystal and the perfect crystal, in our DFT code (184 atoms): 420 s on 32 vCPUs (AMD EPYC).", "RPBE single point of the cleaved cell, in our DFT code (184 atoms): 365 s on 32 vCPUs (AMD EPYC)."]}